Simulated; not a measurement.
{"material": "I4/m Nb₅Se₄(100) on Pn-3m SiC₂N₄(100)", "family": "metals on semiconductors and insulators", "design": {"substrate": "SiC2N4", "film": "Nb5Se4", "fit": 1}, "method": "One abrupt interface between two stoichiometric slabs in vacuum, at 0 K, with the film strained to the substrate. Indices are on the axes of each space group's standard setting. Each crystal was relaxed beforehand in r²SCAN+rVV10 in VASP. The learned potential PET-MAD ranked its faces and endings, and with D3 chose the arrangement, and but for magnetic metals and some other magnets set the film's thinning and inner displacements and each slab's far face, which DFT holds as they are. r²SCAN+rVV10 in our DFT code (PAW, 480 eV, dipole correction) relaxed up to 6 Å on each side of the interface, and the same atoms of each slab alone, for up to three pairs of endings. The values are those of the pair with the highest work of separation less the cost of its two cuts, which is the potential's less what the bare slabs gain in DFT. Band edges are those of the unstrained bulk crystals in HSE06, plus any spin–orbit shift from r²SCAN in VASP, lined up by the atoms' potentials in each slab's middle, and followed to the interface along any field there.", "check_against_measurements": {"summary": "The barriers were compared with published measurements on 249 pairs, whatever face was measured and with a pair's two barriers related by its measured gap, and were 0.45 eV off for electrons and 0.53 for holes (root mean square), with the largest misses on wide gaps. Their differences between two substrates under one metal beat predicting none, though for electrons only narrowly without the gaps of over 5 eV, but those between two metals on one substrate didn't: they were 0.44 eV off against 0.38, though 70% of those measured at 0.2 eV or more had the right sign. The works were compared with those of 62 pairs, mostly from liquid drops on ceramics or glass and then raised by 28% (the median by which the solid metals' calculated surface energies exceed their liquids' measured surface tensions), and were 0.76 J/m² too high on average, most of all on nitrides, SiC and diamond, and their differences were worse than predicting none (1.04 against 0.54 J/m²). The dipole is unchecked. Where two metals' barriers were calculated to differ by 0.65 eV or more, the measured difference was typically a third of that, so a ranking of metals is the calculation's, and may not hold in real contacts. The 25 electron barriers that were calculated at 0.6 eV or less, with 1.5 eV or more for holes, were 0.5 eV too low on average. About a fifth of the library was added after this comparison: most of its magnets, ordered alloys and semimetals, every crystal of over 24 atoms, and those with Pr, Nd or a noble gas. Eleven electron barriers with those metals, seven of them Cr's, were then 0.77 eV off, or 0.43 without Cr on BN, which was 2.2 eV too low. Three more were stopped unfinished.", "properties": {"electron barrier": {"bar": "missed, with an error in a change of substrate of 0.63 eV, against a bar of 0.40 and 1.31 for predicting no change", "least_change_taken_as_resolved": "0.65 eV"}, "hole barrier": {"bar": "missed, with an error in a change of substrate of 0.80 eV, against a bar of 0.40 and 1.71 for predicting no change", "least_change_taken_as_resolved": "0.8 eV"}}, "failed": {"a barrier's change between two metals on one substrate": "an error of 0.44 eV, against a bar of 0.40 and 0.38 for predicting no change", "work of separation": "an error in a change of 1.04 J/m², against a bar of 0.45 and 0.54 for predicting no change"}}, "known_limit": "Against measurements of liquid metals on crystals with a gap, this method's works of separation did worse than predicting no change. They are those of ideal, clean faces, and can be many times the measured ones, above all on diamond, SiC and nitrides.", "warnings": ["Nothing tests how far the two crystals would react in time, or whether this interface could be grown. Other faces, endings or oxygen contents can give very different values."], "caution": "Some of these results are doubtful; see the notes after them.", "substrate": {"formula": "SiC2N4", "space_group": "Pn-3m", "lattice_lengths_A": [6.639, 6.639, 6.639], "face": "(100)", "cells_in_the_ending": 1, "outer_planes_before_relaxing": "N, C at 0.7 Å, N at 1.4 Å, Si at 2.4 Å (the cut goes through a plane of N₂, and leaves it partly filled, with N)", "on_the_relaxed_bare_face": "each element's outermost atom lies at a depth of 0.0 Å for N, 0.4 Å for C and 1.7 Å for Si", "hse06_gap_eV": 5.56, "r2scan_rvv10_gap_without_spin_orbit_coupling_eV": 4.79, "spin_orbit_coupling_included": false, "bare_ionisation_energy_eV": 9.04, "bare_electron_affinity_eV": 3.48}, "film": {"formula": "Nb5Se4", "space_group": "I4/m", "lattice_lengths_A": [9.904, 9.904, 3.444], "face": "(100)", "cells_in_the_ending": 1, "outer_planes_before_relaxing": "Se, Nb at 0.9 Å, Nb at 1.5 Å, Se at 2.2 Å", "on_the_relaxed_bare_face": "each element's outermost atom lies at a depth of 0.0 Å for Se and 1.4 Å for Nb", "note": "The lattice lengths are the unstrained crystal's, and the bare levels the strained film's.", "bare_work_function_eV": 4.03}, "fit": "4 cells of Nb₅Se₄(100) on 3 of SiC₂N₄(100), with [001] along [010], in 132.2 Å² and 234 atoms; the film is strained by +0.5% and −3.6% in the plane and +1.2% along its normal", "values": {"electron_barrier_eV": 2.49, "hole_barrier_eV": 3.08, "work_of_separation_J_per_m2": 0.86, "shortest_distance_across_A": 2.06, "interface_dipole_eV": -1.93}, "standard_errors": {}, "definitions": {"electron_barrier_eV": "The substrate's conduction edge less the Fermi level.", "hole_barrier_eV": "The Fermi level less the substrate's valence edge.", "work_of_separation_J_per_m2": "The energy to part the interface into two relaxed slabs, with the film still strained.", "shortest_distance_across_A": "The shortest distance between an atom of the substrate and one of the film.", "interface_dipole_eV": "How far joining raises the film's levels against the substrate's, from where a common vacuum level puts them."}, "search": ["the learned potential PET-MAD, with D3's dispersion, relaxed 32 placings, and has a work of separation of 1.06 J/m² for this one", "SiC₂N₄ ends, before relaxing and in one cell of its face, in N, C at 0.7 Å, N at 1.4 Å, Si at 2.4 Å (the cut goes through a plane of N₂, and leaves it partly filled, with N)", "Nb₅Se₄ ends, before relaxing and in one cell of its face, in Se, Nb at 0.9 Å, Nb at 1.5 Å, Se at 2.2 Å"], "other_endings": [], "bonding": "shortest distance across 2.06 Å (Nb–N, the film's atom first); contacts within 1.17 times their covalent radii and 0.7 Å of both atoms' shortest: Nb–N 2.3 per nm² at 2.06–2.21 Å, Se–Si 0.8 per nm² at 2.38 Å, Nb–Si 0.8 per nm² at 2.80 Å", "structure": {"cell_A": [[6.639, 0.0, 0.0], [0.0, 19.918, 0.0], [0.0, 0.0, 50.4]], "symbols": "N C N Si N N C C N N Si N N C C N N Si N N C C N N Si N N C C N N Si N N C C N N Si N C N N C N Si N N C C N N Si N N C C N N Si N N C C N N Si N N C C N N Si N N C C N N Si N C N N C N Si N N C C N N Si N N C C N N Si N N C C N N Si N N C C N N Si N N C C N N Si N C N Se Nb Nb Se Nb Se Nb Nb Se Se Nb Nb Se Nb Se Nb Nb Se Se Nb Nb Se Nb Se Nb Nb Se Se Nb Nb Se Nb Se Nb Nb Se Se Nb Nb Se Nb Se Nb Nb Se Se Nb Nb Se Nb Se Nb Nb Se Se Nb Nb Se Nb Se Nb Nb Se Se Nb Nb Se Nb Se Nb Nb Se Se Nb Nb Se Nb Se Nb Nb Se Se Nb Nb Se Nb Se Nb Nb Se Se Nb Nb Se Nb Se Nb Nb Se Se Nb Nb Se Nb Se Nb Nb Se", "substrate_atoms": 126, "positions_from_the_learned_potential_A": [[6.25, 0.35, 7.29], [5.96, 1.15, 8.11], [5.72, 2.09, 8.97], [4.47, 2.38, 9.92], [3.15, 1.41, 10.16], [4.36, 3.82, 10.78], [2.1, 1.26, 10.75], [5.11, 4.78, 10.93], [1.06, 1.09, 11.3], [5.75, 5.76, 11.11], [0.05, 0.04, 12.18], [5.67, 0.97, 13.11], [0.97, 5.67, 13.11], [4.98, 1.66, 13.81], [1.66, 4.98, 13.81], [4.29, 2.35, 14.5], [2.35, 4.29, 14.5], [3.32, 3.32, 15.47], [2.35, 2.35, 16.43], [4.29, 4.29, 16.43], [1.66, 1.66, 17.13], [4.98, 4.98, 17.13], [0.97, 0.97, 17.82], [5.67, 5.67, 17.82], [0.0, 0.0, 18.79], [5.67, 0.97, 19.75], [0.97, 5.67, 19.75], [4.98, 1.66, 20.45], [1.66, 4.98, 20.45], [4.29, 2.35, 21.14], [2.35, 4.29, 21.14], [3.12, 3.11, 22.01], [2.01, 1.88, 22.46], [3.83, 3.82, 23.39], [1.17, 1.09, 22.7], [4.68, 4.67, 23.5], [0.25, 0.28, 22.95], [5.5, 5.56, 23.64], [0.38, 19.26, 24.3], [0.88, 3.8, 24.27], [1.55, 3.32, 25.2], [2.17, 2.84, 26.11], [6.25, 6.99, 7.29], [5.96, 7.79, 8.11], [5.72, 8.73, 8.97], [4.47, 9.02, 9.92], [3.15, 8.05, 10.16], [4.36, 10.46, 10.78], [2.1, 7.9, 10.75], [5.11, 11.42, 10.93], [1.06, 7.73, 11.3], [5.75, 12.4, 11.11], [0.05, 6.68, 12.18], [5.67, 7.61, 13.11], [0.97, 12.31, 13.11], [4.98, 8.3, 13.81], [1.66, 11.62, 13.81], [4.29, 8.99, 14.5], [2.35, 10.92, 14.5], [3.32, 9.96, 15.47], [2.35, 8.99, 16.43], [4.29, 10.92, 16.43], [1.66, 8.3, 17.13], [4.98, 11.62, 17.13], [0.97, 7.61, 17.82], [5.67, 12.31, 17.82], [0.0, 6.64, 18.79], [5.67, 7.61, 19.75], [0.97, 12.31, 19.75], [4.98, 8.3, 20.45], [1.66, 11.62, 20.45], [4.29, 8.99, 21.14], [2.35, 10.92, 21.14], [3.19, 9.83, 22.08], [2.13, 8.68, 22.77], [3.92, 10.66, 23.37], [1.8, 7.59, 23.12], [4.32, 11.75, 23.68], [1.49, 6.47, 23.46], [4.7, 12.86, 23.97], [0.44, 5.43, 24.24], [0.47, 12.09, 25.1], [1.54, 12.29, 25.67], [2.58, 12.49, 26.26], [6.25, 13.63, 7.29], [5.96, 14.43, 8.11], [5.72, 15.37, 8.97], [4.47, 15.66, 9.92], [3.15, 14.69, 10.16], [4.36, 17.1, 10.78], [2.1, 14.54, 10.75], [5.11, 18.06, 10.93], [1.06, 14.37, 11.3], [5.75, 19.04, 11.11], [0.05, 13.32, 12.18], [5.67, 14.24, 13.11], [0.97, 18.95, 13.11], [4.98, 14.94, 13.81], [1.66, 18.26, 13.81], [4.29, 15.63, 14.5], [2.35, 17.56, 14.5], [3.32, 16.6, 15.47], [2.35, 15.63, 16.43], [4.29, 17.56, 16.43], [1.66, 14.94, 17.13], [4.98, 18.26, 17.13], [0.97, 14.24, 17.82], [5.67, 18.95, 17.82], [0.0, 13.28, 18.79], [5.67, 14.24, 19.75], [0.97, 18.95, 19.75], [4.98, 14.94, 20.45], [1.66, 18.26, 20.45], [4.29, 15.63, 21.14], [2.35, 17.56, 21.14], [3.16, 16.43, 22.06], [2.09, 15.49, 22.93], [4.07, 17.32, 23.24], [1.1, 15.03, 23.45], [4.97, 17.74, 23.89], [0.09, 14.63, 23.98], [5.86, 18.14, 24.67], [5.97, 13.42, 25.0], [1.67, 19.54, 25.27], [2.02, 18.99, 26.35], [2.41, 18.53, 27.36], [0.72, 14.13, 43.11], [5.7, 5.78, 41.71], [5.7, 13.25, 41.18], [4.04, 7.56, 40.46], [4.04, 14.92, 39.63], [0.72, 12.15, 39.34], [5.7, 6.92, 38.46], [5.7, 13.57, 37.81], [5.71, 9.38, 37.64], [4.04, 5.49, 36.89], [4.05, 11.22, 36.8], [4.05, 7.97, 36.08], [5.7, 12.76, 35.38], [5.7, 9.95, 34.79], [5.7, 7.14, 34.21], [4.04, 11.92, 33.52], [4.03, 8.69, 32.8], [0.76, 14.38, 32.65], [5.71, 10.52, 31.95], [5.69, 6.31, 31.79], [5.77, 12.97, 31.11], [3.99, 7.76, 30.31], [4.1, 14.86, 29.96], [0.76, 12.27, 29.1], [5.57, 6.7, 28.46], [5.53, 13.89, 27.77], [3.97, 5.82, 26.53], [0.72, 4.17, 43.11], [5.7, 15.74, 41.71], [5.7, 3.29, 41.18], [4.04, 17.52, 40.46], [4.04, 4.96, 39.63], [0.72, 2.2, 39.34], [5.7, 16.87, 38.46], [5.7, 3.61, 37.81], [5.71, 19.34, 37.64], [4.04, 15.44, 36.89], [4.05, 1.26, 36.8], [4.05, 17.93, 36.08], [5.7, 2.8, 35.38], [5.7, 19.91, 34.79], [5.7, 17.1, 34.21], [4.04, 1.96, 33.52], [4.05, 18.65, 32.81], [0.7, 4.44, 32.71], [5.71, 0.57, 31.95], [5.77, 16.23, 31.75], [5.69, 3.03, 31.14], [4.09, 17.76, 30.37], [4.0, 4.97, 29.99], [0.67, 2.38, 29.13], [5.55, 16.59, 28.52], [5.58, 4.18, 27.92], [4.06, 15.72, 26.51], [4.04, 14.13, 43.11], [2.38, 5.78, 41.71], [2.38, 13.25, 41.18], [0.72, 7.56, 40.46], [0.72, 14.92, 39.63], [4.04, 12.15, 39.34], [2.38, 6.92, 38.46], [2.38, 13.57, 37.81], [2.39, 9.38, 37.64], [0.72, 5.49, 36.89], [0.73, 11.22, 36.8], [0.73, 7.97, 36.08], [2.38, 12.76, 35.38], [2.38, 9.95, 34.79], [2.38, 7.14, 34.21], [0.72, 11.92, 33.52], [0.72, 8.68, 32.8], [4.07, 14.4, 32.7], [2.38, 10.53, 31.95], [2.33, 6.31, 31.79], [2.4, 12.98, 31.09], [0.68, 7.76, 30.24], [0.79, 14.94, 29.78], [4.11, 12.13, 29.21], [2.4, 6.67, 28.47], [2.71, 13.84, 27.8], [0.63, 5.88, 26.6], [4.04, 4.17, 43.11], [2.38, 15.74, 41.71], [2.38, 3.29, 41.18], [0.72, 17.52, 40.46], [0.72, 4.96, 39.63], [4.04, 2.2, 39.34], [2.38, 16.87, 38.46], [2.38, 3.61, 37.81], [2.39, 19.34, 37.64], [0.72, 15.44, 36.89], [0.73, 1.26, 36.8], [0.73, 17.93, 36.08], [2.38, 2.8, 35.38], [2.38, 19.91, 34.79], [2.38, 17.1, 34.21], [0.72, 1.96, 33.52], [0.73, 18.62, 32.78], [4.01, 4.45, 32.72], [2.38, 0.56, 31.95], [2.38, 16.25, 31.74], [2.34, 3.02, 31.13], [0.73, 17.74, 30.2], [0.69, 4.99, 29.94], [4.01, 2.34, 29.17], [2.62, 16.75, 28.53], [2.41, 4.06, 27.87], [0.8, 15.58, 27.02]], "relaxed_positions_A": [[6.25, 0.35, 7.29], [5.96, 1.15, 8.11], [5.72, 2.09, 8.97], [4.47, 2.38, 9.92], [3.15, 1.41, 10.16], [4.36, 3.82, 10.78], [2.1, 1.26, 10.75], [5.11, 4.78, 10.93], [1.06, 1.09, 11.3], [5.75, 5.76, 11.11], [0.05, 0.04, 12.18], [5.67, 0.97, 13.11], [0.97, 5.67, 13.11], [4.98, 1.66, 13.81], [1.66, 4.98, 13.81], [4.29, 2.35, 14.5], [2.35, 4.29, 14.5], [3.32, 3.32, 15.47], [2.35, 2.35, 16.43], [4.29, 4.29, 16.43], [1.66, 1.66, 17.13], [4.98, 4.98, 17.13], [0.97, 0.97, 17.82], [5.67, 5.67, 17.82], [0.0, 0.0, 18.79], [5.67, 0.97, 19.75], [0.97, 5.67, 19.75], [4.98, 1.66, 20.45], [1.66, 4.98, 20.45], [4.29, 2.35, 21.14], [2.35, 4.29, 21.14], [3.13, 3.13, 22.04], [2.04, 1.89, 22.45], [3.88, 3.84, 23.38], [1.2, 1.12, 22.74], [4.76, 4.66, 23.52], [0.3, 0.3, 23.01], [5.61, 5.51, 23.7], [0.34, 19.27, 24.36], [1.03, 3.79, 24.32], [1.73, 3.29, 25.23], [2.39, 2.8, 26.1], [6.25, 6.99, 7.29], [5.96, 7.79, 8.11], [5.72, 8.73, 8.97], [4.47, 9.02, 9.92], [3.15, 8.05, 10.16], [4.36, 10.46, 10.78], [2.1, 7.9, 10.75], [5.11, 11.42, 10.93], [1.06, 7.73, 11.3], [5.75, 12.4, 11.11], [0.05, 6.68, 12.18], [5.67, 7.61, 13.11], [0.97, 12.31, 13.11], [4.98, 8.3, 13.81], [1.66, 11.62, 13.81], [4.29, 8.99, 14.5], [2.35, 10.92, 14.5], [3.32, 9.96, 15.47], [2.35, 8.99, 16.43], [4.29, 10.92, 16.43], [1.66, 8.3, 17.13], [4.98, 11.62, 17.13], [0.97, 7.61, 17.82], [5.67, 12.31, 17.82], [0.0, 6.64, 18.79], [5.67, 7.61, 19.75], [0.97, 12.31, 19.75], [4.98, 8.3, 20.45], [1.66, 11.62, 20.45], [4.29, 8.99, 21.14], [2.35, 10.92, 21.14], [3.17, 9.82, 22.1], [2.07, 8.67, 22.7], [3.89, 10.62, 23.38], [1.8, 7.59, 23.12], [4.31, 11.71, 23.7], [1.53, 6.48, 23.52], [4.71, 12.8, 24.05], [0.54, 5.4, 24.33], [0.54, 12.03, 24.96], [1.58, 12.25, 25.59], [2.56, 12.51, 26.24], [6.25, 13.63, 7.29], [5.96, 14.43, 8.11], [5.72, 15.37, 8.97], [4.47, 15.66, 9.92], [3.15, 14.69, 10.16], [4.36, 17.1, 10.78], [2.1, 14.54, 10.75], [5.11, 18.06, 10.93], [1.06, 14.37, 11.3], [5.75, 19.04, 11.11], [0.05, 13.32, 12.18], [5.67, 14.24, 13.11], [0.97, 18.95, 13.11], [4.98, 14.94, 13.81], [1.66, 18.26, 13.81], [4.29, 15.63, 14.5], [2.35, 17.56, 14.5], [3.32, 16.6, 15.47], [2.35, 15.63, 16.43], [4.29, 17.56, 16.43], [1.66, 14.94, 17.13], [4.98, 18.26, 17.13], [0.97, 14.24, 17.82], [5.67, 18.95, 17.82], [0.0, 13.28, 18.79], [5.67, 14.24, 19.75], [0.97, 18.95, 19.75], [4.98, 14.94, 20.45], [1.66, 18.26, 20.45], [4.29, 15.63, 21.14], [2.35, 17.56, 21.14], [3.1, 16.37, 22.07], [1.98, 15.36, 22.76], [3.94, 17.24, 23.3], [1.03, 14.97, 23.43], [4.86, 17.71, 23.88], [0.08, 14.6, 24.05], [5.77, 18.17, 24.56], [6.0, 13.33, 25.08], [1.54, 19.51, 25.4], [2.05, 19.03, 26.44], [2.59, 18.6, 27.4], [0.76, 14.13, 43.14], [5.73, 5.78, 41.74], [5.73, 13.25, 41.21], [4.07, 7.56, 40.49], [4.07, 14.92, 39.67], [0.75, 12.16, 39.38], [5.73, 6.92, 38.49], [5.73, 13.57, 37.84], [5.74, 9.38, 37.68], [4.07, 5.49, 36.92], [4.08, 11.22, 36.83], [4.08, 7.97, 36.11], [5.73, 12.76, 35.41], [5.73, 9.95, 34.83], [5.73, 7.14, 34.24], [4.07, 11.92, 33.55], [4.06, 8.69, 32.83], [0.79, 14.36, 32.65], [5.74, 10.54, 31.97], [5.71, 6.34, 31.79], [5.82, 12.97, 31.09], [4.03, 7.8, 30.31], [4.13, 14.89, 29.97], [0.79, 12.32, 29.06], [5.59, 6.68, 28.5], [5.57, 13.94, 27.78], [4.01, 5.88, 26.54], [0.76, 4.17, 43.14], [5.73, 15.74, 41.74], [5.73, 3.3, 41.21], [4.07, 17.52, 40.49], [4.07, 4.96, 39.67], [0.75, 2.2, 39.38], [5.73, 16.88, 38.49], [5.73, 3.61, 37.84], [5.74, 19.34, 37.68], [4.07, 15.45, 36.92], [4.08, 1.26, 36.83], [4.08, 17.93, 36.11], [5.73, 2.8, 35.41], [5.73, 19.91, 34.83], [5.73, 17.1, 34.24], [4.07, 1.96, 33.55], [4.08, 18.67, 32.84], [0.72, 4.43, 32.69], [5.74, 0.59, 31.98], [5.78, 16.21, 31.8], [5.71, 3.02, 31.13], [4.12, 17.8, 30.42], [4.03, 4.99, 29.98], [0.69, 2.37, 29.1], [5.57, 16.64, 28.58], [5.58, 4.15, 27.95], [4.1, 15.78, 26.53], [4.07, 14.13, 43.14], [2.41, 5.78, 41.74], [2.41, 13.25, 41.21], [0.75, 7.56, 40.49], [0.75, 14.92, 39.67], [4.07, 12.16, 39.38], [2.41, 6.92, 38.49], [2.41, 13.57, 37.84], [2.42, 9.38, 37.68], [0.75, 5.49, 36.92], [0.76, 11.22, 36.83], [0.76, 7.97, 36.11], [2.41, 12.76, 35.41], [2.41, 9.95, 34.83], [2.41, 7.14, 34.24], [0.76, 11.92, 33.55], [0.75, 8.67, 32.82], [4.1, 14.36, 32.69], [2.41, 10.55, 31.97], [2.37, 6.34, 31.79], [2.42, 12.97, 31.07], [0.72, 7.79, 30.25], [0.81, 14.96, 29.8], [4.15, 12.15, 29.15], [2.45, 6.66, 28.49], [2.77, 13.87, 27.77], [0.66, 5.8, 26.67], [4.07, 4.17, 43.14], [2.41, 15.74, 41.74], [2.41, 3.3, 41.21], [0.75, 17.52, 40.49], [0.75, 4.96, 39.67], [4.07, 2.2, 39.38], [2.41, 16.88, 38.49], [2.41, 3.61, 37.84], [2.42, 19.34, 37.68], [0.75, 15.45, 36.92], [0.76, 1.26, 36.83], [0.76, 17.93, 36.11], [2.41, 2.8, 35.41], [2.41, 19.91, 34.83], [2.41, 17.1, 34.24], [0.76, 1.96, 33.55], [0.76, 18.64, 32.81], [4.04, 4.43, 32.7], [2.41, 0.59, 31.97], [2.43, 16.22, 31.78], [2.37, 3.03, 31.12], [0.77, 17.74, 30.26], [0.71, 5.01, 29.94], [4.03, 2.31, 29.15], [2.67, 16.78, 28.58], [2.44, 4.06, 27.91], [0.85, 15.63, 27.08]], "largest_force_eV_per_A": 0.038}, "notes_on_the_results": {"warnings": ["Alone, the slab of SiC₂N₄ has states deep in its gap, as a face that isn't fully reconstructed does. Its bare levels, the dipole and the work may therefore be far from a real surface's, and so may the line-up where the crystals hardly bond.", "The joined cell has rearranged, moving an atom of N in SiC₂N₄ by 2.8 Å, and another search could end elsewhere.", "Alone, the slab of SiC₂N₄ has rearranged, moving an atom of N by 2.8 Å. Its bare levels are that slab's, and the work is measured against it.", "In the joined cell, through much of the slab of SiC₂N₄, some distances between neighbours have changed by about 1.0 Å beyond any strain, so it may no longer have the structure that is named.", "Relaxation hadn't settled in the substrate alone (0.62 eV/Å)."]}, "run_times": ["structure search with the learned potential PET-MAD and D3 (234 atoms): 961 s on 16 vCPUs (AMD EPYC).", "r²SCAN+rVV10 potentials and edges of a bulk crystal in our DFT code (14 atoms): 5 s on 16 vCPUs (AMD EPYC).", "HSE06 band edges of a bulk crystal in our DFT code (14 atoms): 7 s on 16 vCPUs (AMD EPYC).", "r²SCAN+rVV10 relaxation of a slab in our DFT code (234 atoms): 1,298 s on 60 vCPUs (Intel Xeon).", "r²SCAN+rVV10 single point of a slab in our DFT code (234 atoms): 431 s on 60 vCPUs (AMD EPYC).", "r²SCAN+rVV10 relaxation of a slab in our DFT code, 2 runs (108 to 126 atoms): 383 to 1,082 s each on 16 vCPUs (AMD EPYC).", "r²SCAN+rVV10 relaxation of a slab in our DFT code (126 atoms): 1,917 s on 16 vCPUs (AMD EPYC).", "r²SCAN+rVV10 relaxation of a slab in our DFT code (126 atoms): 3,683 s on 16 vCPUs (AMD EPYC).", "r²SCAN+rVV10 single point of a slab in our DFT code (126 atoms): 355 s on 16 vCPUs (AMD EPYC).", "r²SCAN+rVV10 single point of a slab in our DFT code (108 atoms): 171 s on 16 vCPUs (AMD EPYC)."]}